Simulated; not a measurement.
{"material": "P4/mbm V₃B₂(100) on Fm-3m KBr(100)", "family": "metals on semiconductors and insulators", "design": {"substrate": "KBr", "film": "V3B2", "fit": 1}, "method": "One abrupt interface between two stoichiometric slabs in vacuum, at 0 K, with the film strained to the substrate. Indices are on the axes of each space group's standard setting. Each crystal was relaxed beforehand in r²SCAN+rVV10 in VASP. The learned potential PET-MAD ranked its faces and endings, and with D3 chose the arrangement, and but for magnetic metals and some other magnets set the film's thinning and inner displacements and each slab's far face, which DFT holds as they are. r²SCAN+rVV10 in our DFT code (PAW, 480 eV, dipole correction) relaxed up to 6 Å on each side of the interface, and the same atoms of each slab alone, for up to three pairs of endings. The values are those of the pair with the highest work of separation less the cost of its two cuts, which is the potential's less what the bare slabs gain in DFT. Band edges are those of the unstrained bulk crystals in HSE06, plus any spin–orbit shift from r²SCAN in VASP, lined up by the atoms' potentials in each slab's middle, and followed to the interface along any field there.", "check_against_measurements": {"summary": "The barriers were compared with published measurements on 249 pairs, whatever face was measured and with a pair's two barriers related by its measured gap, and were 0.45 eV off for electrons and 0.53 for holes (root mean square), with the largest misses on wide gaps. Their differences between two substrates under one metal beat predicting none, though for electrons only narrowly without the gaps of over 5 eV, but those between two metals on one substrate didn't: they were 0.44 eV off against 0.38, though 70% of those measured at 0.2 eV or more had the right sign. The works were compared with those of 62 pairs, mostly from liquid drops on ceramics or glass and then raised by 28% (the median by which the solid metals' calculated surface energies exceed their liquids' measured surface tensions), and were 0.76 J/m² too high on average, most of all on nitrides, SiC and diamond, and their differences were worse than predicting none (1.04 against 0.54 J/m²). The dipole is unchecked. Where two metals' barriers were calculated to differ by 0.65 eV or more, the measured difference was typically a third of that, so a ranking of metals is the calculation's, and may not hold in real contacts. The 25 electron barriers that were calculated at 0.6 eV or less, with 1.5 eV or more for holes, were 0.5 eV too low on average. About a fifth of the library was added after this comparison: most of its magnets, ordered alloys and semimetals, every crystal of over 24 atoms, and those with Pr, Nd or a noble gas. Eleven electron barriers with those metals, seven of them Cr's, were then 0.77 eV off, or 0.43 without Cr on BN, which was 2.2 eV too low. Three more were stopped unfinished.", "properties": {"electron barrier": {"bar": "missed, with an error in a change of substrate of 0.63 eV, against a bar of 0.40 and 1.31 for predicting no change", "least_change_taken_as_resolved": "0.65 eV"}, "hole barrier": {"bar": "missed, with an error in a change of substrate of 0.80 eV, against a bar of 0.40 and 1.71 for predicting no change", "least_change_taken_as_resolved": "0.8 eV"}}, "failed": {"a barrier's change between two metals on one substrate": "an error of 0.44 eV, against a bar of 0.40 and 0.38 for predicting no change", "work of separation": "an error in a change of 1.04 J/m², against a bar of 0.45 and 0.54 for predicting no change"}}, "known_limit": "Against measurements of liquid metals on crystals with a gap, this method's works of separation did worse than predicting no change. They are those of ideal, clean faces, and can be many times the measured ones, above all on diamond, SiC and nitrides. Our DFT code often warns that a k-mesh, which is shifted off Γ, lacks the crystal's symmetry. For 107 bulk crystals with that warning, the HSE06 gaps were within 0.1 eV of VASP's. Its effect on the slabs is untested.", "warnings": ["Nothing tests how far the two crystals would react in time, or whether this interface could be grown. Other faces, endings or oxygen contents can give very different values."], "caution": "Some of these results are doubtful; see the notes after them.", "substrate": {"formula": "KBr", "space_group": "Fm-3m", "lattice_lengths_A": [6.545, 6.545, 6.545], "face": "(100)", "cells_in_the_ending": 1, "outer_planes_before_relaxing": "KBr, KBr at 3.3 Å", "on_the_relaxed_bare_face": "each element's outermost atom lies at a depth of 0.0 Å for Br and 0.0 Å for K", "hse06_gap_eV": 5.52, "r2scan_rvv10_gap_without_spin_orbit_coupling_eV": 5.05, "spin_orbit_coupling_included": true, "bare_ionisation_energy_eV": 6.48, "bare_electron_affinity_eV": 0.96}, "film": {"formula": "V3B2", "space_group": "P4/mbm", "lattice_lengths_A": [5.698, 5.698, 3.003], "face": "(100)", "cells_in_the_ending": 1, "outer_planes_before_relaxing": "V, B at 0.6 Å, V at 1.0 Å, V at 1.8 Å", "on_the_relaxed_bare_face": "each element's outermost atom lies at a depth of 0.0 Å for V and 0.7 Å for B", "note": "The lattice lengths are the unstrained crystal's, and the bare levels the strained film's.", "bare_work_function_eV": 3.67}, "fit": "5 cells of V₃B₂(100) on 4 of KBr(100), with [01-1] along [001], in 85.7 Å² and 148 atoms; the film is strained by +2.7% and −2.5% in the plane and +0.2% along its normal", "values": {"electron_barrier_eV": 1.0, "hole_barrier_eV": 4.52, "work_of_separation_J_per_m2": 0.87, "shortest_distance_across_A": 2.54, "interface_dipole_eV": 1.71}, "standard_errors": {}, "definitions": {"electron_barrier_eV": "The substrate's conduction edge less the Fermi level.", "hole_barrier_eV": "The Fermi level less the substrate's valence edge.", "work_of_separation_J_per_m2": "The energy to part the interface into two relaxed slabs, with the film still strained.", "shortest_distance_across_A": "The shortest distance between an atom of the substrate and one of the film.", "interface_dipole_eV": "How far joining raises the film's levels against the substrate's, from where a common vacuum level puts them."}, "search": ["the learned potential PET-MAD, with D3's dispersion, relaxed 30 placings of 3 pairs of endings, and has a work of separation of 0.98 J/m² for this one", "KBr ends, before relaxing and in one cell of its face, in KBr, KBr at 3.3 Å", "V₃B₂ ends, before relaxing and in one cell of its face, in V, B at 0.6 Å, V at 1.0 Å, V at 1.8 Å"], "other_endings": ["in the same DFT with V₃B₂ ending in V, B at 0.4 Å, V at 1.0 Å, B at 1.6 Å, which ranks 0.34 J/m² behind: electron barrier 1.02 eV, hole barrier 4.50 eV, dipole +2.29 eV and work of separation 0.70 J/m², with a bare work function of 4.27 eV for V₃B₂ and V–Br nearest across (its joined cell's furthest atom, of Br, moved 1.11 Å)", "in the same DFT with V₃B₂ ending in B, V at 0.4 Å, V at 1.2 Å, B at 1.6 Å, which ranks 0.40 J/m² behind: electron barrier 2.03 eV, hole barrier 3.49 eV, dipole +1.73 eV and work of separation 0.47 J/m², with a bare work function of 4.72 eV for V₃B₂ and V–Br nearest across (its joined cell's furthest atom, of Br, moved 0.74 Å)"], "bonding": "shortest distance across 2.54 Å (V–Br, the film's atom first); contacts within 1.17 times their covalent radii and 0.7 Å of both atoms' shortest: V–Br 7.0 per nm² at 2.54–3.15 Å, B–K 7.0 per nm² at 3.01–3.32 Å, V–K 4.7 per nm² at 3.38–3.66 Å", "structure": {"cell_A": [[4.628, 4.628, 0.0], [-9.256, 9.256, 0.0], [0.0, 0.0, 43.2]], "symbols": "K Br K Br K Br K Br K Br K Br K Br K Br K Br K Br K Br K Br K Br K Br K Br K Br K Br K Br K Br K Br K Br K Br K Br K Br B V V B V B V V B V B V V B V B V V B V B V V B V B V V B V B V V B V B V V B V B V V B V B V V B V B V V B V B V V B V B V V B V B V V B V B V V B V B V V B V B V V B V B V V B V B V V B V B V V B V", "substrate_atoms": 48, "positions_from_the_learned_potential_A": [[-2.31, 6.94, 7.1], [-4.63, 9.25, 7.08], [-4.62, 4.64, 10.36], [-2.32, 6.94, 10.37], [-2.31, 6.94, 13.64], [-0.0, 4.63, 13.64], [-4.63, 4.63, 16.91], [-2.31, 6.94, 16.91], [-2.52, 6.8, 20.2], [-4.96, 9.02, 20.15], [0.23, 7.26, 23.54], [-2.19, 5.09, 23.12], [-6.94, 6.94, 7.1], [-4.63, 13.88, 7.08], [-4.62, 9.26, 10.36], [-2.32, 11.57, 10.37], [-2.31, 11.57, 13.64], [-0.0, 9.26, 13.64], [-4.63, 9.26, 16.91], [-2.31, 11.57, 16.91], [-2.62, 11.31, 20.01], [-8.96, 9.41, 20.17], [-5.3, 5.89, 23.61], [-3.54, 8.7, 23.42], [-6.94, 11.57, 7.1], [-0.0, 4.63, 7.08], [-9.24, 9.26, 10.36], [2.31, 2.31, 10.37], [2.31, 2.31, 13.64], [-4.63, 9.26, 13.64], [0.0, 0.0, 16.91], [-6.94, 11.57, 16.91], [-6.67, 11.76, 20.01], [0.31, 4.79, 20.32], [-6.99, 9.31, 23.25], [-5.03, 11.87, 23.39], [-2.31, 2.31, 7.1], [-0.0, 9.25, 7.08], [0.01, 4.64, 10.36], [2.31, 6.94, 10.37], [2.31, 6.94, 13.64], [4.63, 4.63, 13.64], [0.0, 4.63, 16.91], [2.31, 6.94, 16.91], [-2.04, 2.49, 20.17], [-0.27, 9.09, 20.54], [1.0, 3.86, 23.49], [-1.3, 1.47, 23.27], [-0.91, 8.52, 36.12], [-4.56, 5.76, 35.87], [-2.62, 9.49, 35.2], [-2.85, 4.78, 34.76], [-0.34, 8.71, 34.08], [-2.5, 7.99, 33.54], [-3.62, 6.07, 33.08], [-1.79, 9.77, 32.3], [0.28, 8.92, 31.9], [-3.11, 7.78, 31.28], [-0.94, 8.51, 30.65], [-4.44, 5.8, 30.26], [-2.59, 9.51, 29.47], [-2.8, 4.81, 29.06], [-0.33, 8.71, 28.44], [-2.46, 8.0, 27.81], [-3.59, 6.08, 27.37], [-1.72, 9.79, 26.7], [0.3, 8.92, 26.3], [-3.12, 7.84, 25.69], [-6.46, 6.67, 36.12], [-5.48, 8.53, 35.87], [-3.54, 12.27, 35.2], [-3.77, 7.56, 34.76], [-5.89, 6.86, 34.08], [-3.42, 10.77, 33.54], [-4.54, 8.85, 33.08], [-7.35, 7.92, 32.3], [-5.27, 7.07, 31.9], [-4.03, 10.56, 31.28], [-6.5, 6.66, 30.64], [-5.36, 8.58, 30.25], [-3.51, 12.28, 29.46], [-3.72, 7.58, 29.06], [-5.89, 6.86, 28.45], [-3.39, 10.78, 27.76], [-4.5, 8.86, 27.37], [-7.29, 7.93, 26.63], [-5.26, 7.09, 26.35], [-4.13, 10.54, 25.52], [-7.39, 9.44, 36.12], [-6.41, 11.31, 35.87], [0.16, 1.16, 35.2], [-4.7, 10.34, 34.76], [-6.81, 9.63, 34.08], [-4.35, 13.54, 33.54], [-5.47, 11.63, 33.08], [0.99, 1.44, 32.3], [-6.2, 9.84, 31.9], [-4.96, 13.34, 31.28], [-7.42, 9.43, 30.64], [-6.29, 11.35, 30.25], [0.19, 1.17, 29.47], [-4.64, 10.36, 29.05], [-6.81, 9.63, 28.42], [-4.32, 13.55, 27.76], [-5.45, 11.63, 27.34], [1.04, 1.46, 26.65], [-6.17, 9.83, 26.28], [-5.08, 13.21, 25.58], [0.94, 2.96, 36.12], [1.92, 4.83, 35.87], [-0.77, 3.94, 35.2], [3.63, 3.86, 34.76], [1.52, 3.15, 34.08], [-0.64, 2.44, 33.54], [2.86, 5.15, 33.08], [0.06, 4.21, 32.3], [2.13, 3.36, 31.9], [-1.26, 2.23, 31.28], [0.91, 2.95, 30.64], [2.05, 4.87, 30.26], [-0.74, 3.94, 29.48], [3.69, 3.87, 29.05], [1.52, 3.15, 28.44], [-0.61, 2.44, 27.79], [2.88, 5.15, 27.38], [0.09, 4.23, 26.68], [2.12, 3.38, 26.32], [-1.36, 2.15, 25.66], [0.02, 5.74, 36.12], [0.99, 7.61, 35.87], [-1.69, 6.72, 35.2], [-1.92, 2.01, 34.76], [0.59, 5.93, 34.08], [-1.57, 5.21, 33.54], [-2.69, 3.3, 33.08], [-0.87, 6.99, 32.3], [1.21, 6.14, 31.9], [-2.18, 5.01, 31.28], [-0.02, 5.73, 30.65], [1.12, 7.65, 30.26], [-1.66, 6.72, 29.48], [-1.87, 2.03, 29.06], [0.59, 5.93, 28.45], [-1.55, 5.22, 27.8], [-2.68, 3.3, 27.38], [-0.83, 7.01, 26.69], [1.19, 6.12, 26.33], [-2.21, 4.99, 25.63]], "relaxed_positions_A": [[-2.31, 6.94, 7.1], [-4.63, 9.25, 7.08], [-4.62, 4.64, 10.36], [-2.32, 6.94, 10.37], [-2.31, 6.94, 13.64], [0.0, 4.63, 13.64], [-4.63, 4.63, 16.91], [-2.31, 6.94, 16.91], [-2.5, 6.88, 20.31], [-4.96, 9.08, 20.08], [0.21, 7.25, 23.53], [-2.21, 5.01, 23.1], [-6.94, 6.94, 7.1], [-4.63, 13.88, 7.08], [-4.62, 9.26, 10.36], [-2.32, 11.57, 10.37], [-2.31, 11.57, 13.64], [0.0, 9.26, 13.64], [-4.63, 9.26, 16.91], [-2.31, 11.57, 16.91], [-2.62, 11.36, 20.09], [-9.02, 9.41, 20.08], [-5.27, 5.92, 23.61], [-3.35, 8.6, 23.31], [-6.94, 11.57, 7.1], [0.0, 4.63, 7.08], [-9.24, 9.26, 10.36], [2.31, 2.31, 10.37], [2.31, 2.31, 13.64], [-4.63, 9.26, 13.64], [0.0, 0.0, 16.91], [-6.94, 11.57, 16.91], [-6.73, 11.76, 20.06], [0.28, 4.83, 20.24], [-6.95, 9.34, 23.37], [-4.92, 11.84, 23.32], [-2.31, 2.31, 7.1], [0.0, 9.25, 7.08], [0.01, 4.64, 10.36], [2.31, 6.94, 10.37], [2.31, 6.94, 13.64], [4.63, 4.63, 13.64], [0.0, 4.63, 16.91], [2.31, 6.94, 16.91], [-2.06, 2.53, 20.22], [-0.21, 9.18, 20.35], [1.06, 3.9, 23.5], [-1.23, 1.49, 23.24], [-0.9, 8.48, 36.18], [-4.55, 5.72, 35.93], [-2.61, 9.45, 35.27], [-2.84, 4.74, 34.83], [-0.33, 8.67, 34.14], [-2.49, 7.95, 33.61], [-3.61, 6.03, 33.14], [-1.78, 9.73, 32.37], [0.29, 8.88, 31.96], [-3.1, 7.74, 31.35], [-0.94, 8.47, 30.7], [-4.42, 5.76, 30.3], [-2.59, 9.47, 29.54], [-2.8, 4.76, 29.11], [-0.32, 8.67, 28.49], [-2.47, 7.96, 27.88], [-3.58, 6.06, 27.4], [-1.75, 9.76, 26.76], [0.3, 8.9, 26.33], [-2.96, 7.91, 25.72], [-6.45, 6.63, 36.18], [-5.48, 8.49, 35.93], [-3.53, 12.23, 35.27], [-3.76, 7.52, 34.83], [-5.88, 6.82, 34.14], [-3.41, 10.73, 33.61], [-4.54, 8.81, 33.14], [-7.34, 7.88, 32.37], [-5.26, 7.03, 31.96], [-4.02, 10.52, 31.35], [-6.49, 6.62, 30.71], [-5.35, 8.54, 30.3], [-3.51, 12.24, 29.52], [-3.72, 7.54, 29.12], [-5.88, 6.82, 28.51], [-3.41, 10.74, 27.84], [-4.49, 8.82, 27.43], [-7.31, 7.88, 26.71], [-5.25, 7.07, 26.38], [-4.11, 10.63, 25.59], [-7.38, 9.4, 36.18], [-6.4, 11.27, 35.93], [0.17, 1.12, 35.27], [-4.69, 10.3, 34.83], [-6.81, 9.59, 34.14], [-4.34, 13.5, 33.61], [-5.46, 11.59, 33.14], [0.99, 1.4, 32.37], [-6.19, 9.8, 31.96], [-4.95, 13.3, 31.35], [-7.42, 9.39, 30.7], [-6.28, 11.31, 30.31], [0.19, 1.12, 29.53], [-4.64, 10.32, 29.12], [-6.81, 9.59, 28.48], [-4.34, 13.5, 27.83], [-5.45, 11.59, 27.43], [1.01, 1.39, 26.71], [-6.14, 9.78, 26.34], [-4.99, 13.07, 25.64], [0.95, 2.92, 36.18], [1.93, 4.79, 35.93], [-0.76, 3.9, 35.27], [3.64, 3.82, 34.83], [1.53, 3.11, 34.14], [-0.64, 2.4, 33.61], [2.87, 5.11, 33.14], [0.07, 4.17, 32.37], [2.14, 3.32, 31.96], [-1.25, 2.19, 31.35], [0.91, 2.91, 30.7], [2.05, 4.83, 30.3], [-0.74, 3.9, 29.52], [3.69, 3.83, 29.12], [1.51, 3.11, 28.49], [-0.63, 2.39, 27.86], [2.89, 5.12, 27.43], [0.06, 4.17, 26.73], [2.14, 3.32, 26.36], [-1.17, 2.14, 25.7], [0.03, 5.7, 36.18], [1.0, 7.57, 35.93], [-1.68, 6.68, 35.27], [-1.91, 1.97, 34.83], [0.6, 5.89, 34.14], [-1.56, 5.17, 33.61], [-2.68, 3.26, 33.14], [-0.86, 6.95, 32.37], [1.22, 6.1, 31.96], [-2.17, 4.97, 31.35], [-0.01, 5.69, 30.7], [1.13, 7.61, 30.3], [-1.66, 6.68, 29.53], [-1.87, 1.98, 29.12], [0.58, 5.89, 28.5], [-1.56, 5.17, 27.85], [-2.66, 3.25, 27.4], [-0.85, 6.96, 26.73], [1.23, 6.07, 26.36], [-2.15, 4.95, 25.66]], "largest_force_eV_per_A": 0.092}, "notes_on_the_results": {"warnings": ["The joined cell has rearranged, moving an atom of K in KBr by 3.4 Å, and another search could end elsewhere."]}, "run_times": ["structure search with the learned potential PET-MAD and D3 (148 atoms): 319 s on 16 vCPUs (AMD EPYC).", "r²SCAN+rVV10 potentials and edges of a bulk crystal in our DFT code (2 atoms): 4 s on 16 vCPUs (AMD EPYC).", "HSE06 band edges of a bulk crystal in our DFT code (2 atoms): 13 s on 16 vCPUs (Intel Xeon).", "r²SCAN+rVV10 relaxation of a slab in our DFT code, 7 runs (48 to 148 atoms): 59 to 2,782 s each on 16 vCPUs (Intel Xeon).", "r²SCAN+rVV10 single point of a slab in our DFT code, 3 runs (148 atoms): 360 to 454 s each on 60 vCPUs (Intel Xeon).", "r²SCAN+rVV10 single point of a slab in our DFT code, 4 runs (48 to 100 atoms): 83 to 229 s each on 16 vCPUs (Intel Xeon)."]}